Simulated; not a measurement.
{"subject": "Diffusion of Au along the Σ11 (113)[1-10] symmetric tilt boundary of Cu (fcc)", "series": ["Solutes and the host's own atoms diffusing along the Σ11 (113)[1-10] symmetric tilt boundary of Cu (fcc), in which the moving element changes", "Diffusion of Au along grain boundaries of Cu (fcc), in which the boundary changes", "Diffusion of Au along the Σ11 (113)[1-10] symmetric tilt boundary of metals, in which the host changes"], "method": "Plane-wave PAW r²SCAN, at a cutoff of 450 eV, with no spin–orbit coupling, zero-point energy, tunnelling or entropy. The periodic cell has 176 sites and one defect, 9.8 Å from its images. Its size is fixed, as are the atoms at its second boundary, 12.0 Å away. The perfect crystal's cell has 108 sites, and meshes that are about as dense. A learned potential proposed the defect's forms and the hops between them, some of several atoms at once, within about 4.5 Å of the boundary. An optimiser of ours then relaxed on r²SCAN's forces the forms that might be lowest, and the forms and saddles of the lowest routes, aiming at 0.03 eV/Å, on 4 k-points and with a Gaussian smearing of 0.25 eV. Those runs had no spin. It passed by those of the host's hops that the potential, corrected by the case's DFT results, put about 0.3 eV or more under their route's top. Hops in which atoms pass from site to site in a ring round the cell were left out. Each relaxed hop was traced from end to end, in steps that move no atom by more than about 1 Å, so a short one may have no points but its ends and its top. No frequencies were calculated. Each energy is a single point on 30 k-points, with a search for lower electronic states, extrapolated from a smearing of 0.15 eV. There the program solves a few k-points and interpolates to the rest, and the search's trials take a coarser mesh. The other methods are such single points on r²SCAN's deciding structures, on 30 k-points, scaled to their own volume of Cu: PBEsol (360 eV, lengths × 0.9964) and RPBE (360 eV, lengths × 1.0269). Lengths, charges and moments are r²SCAN's. A route is a chain of hops that carries Au on without end, at least partly along the named direction, and its migration barrier is its highest point over that defect's lowest form. A guest and its vacancy or extra atom travel together, within about half the cell's width, so routes on which they part are left out. Each activation energy counts from the lowest state in its own cell, so where the boundary binds the mover it can have a higher one than the crystal and still carry more. An activation energy adds the cost of forming that defect from the lowest state of Au in the same cell, with the host's atoms taken from or given to the perfect crystal.", "known_errors": "In random cases without a gap, a second search, twice as hard and on another potential, changed the easiest direction's value by 0.03 eV on average (2% of the mean value), and by over 0.1 eV in 4 of 32, and the other direction's by 0.02 eV on average (1% of the mean value), and by over 0.1 eV in 3 of 32. In tests, mostly of metals' grain boundaries, a new search in a cell of about twice the area changed the easiest direction's value by 0.15 eV on average (8% of the mean value), and by over 0.1 eV in 7 of 12, and the other direction's by 0.13 eV on average (6% of the mean value), and by over 0.1 eV in 3 of 11. One ordered boundary or interface at 0 K isn't a real one, which is more disordered and has many routes.", "lab_check": "This sort missed its lab check, of activation energies in metals. Differences between guests in one metal were off by 0.41 eV, or 148% of their measured size. Differences between metals' self-diffusion were off by 0.50 eV, or 54% of their measured size. Most guests' measurements are of the triple product, which includes segregation, and were compared with the route's top over the guest in the perfect crystal. The median of three of our higher-energy boundaries stood for a polycrystal. Each was taken in its easiest direction, though a real polycrystal needs the harder ones too.", "clean_boundary": {"method": "r²SCAN", "crystal": "fcc", "sigma": 11, "disorientation_deg": 50.48, "energy_J_m2": 0.348, "excess_volume_A": 0.14, "work_of_separation_J_m2": 3.36, "roomiest_hole_radius_A": 1.92, "roomiest_hole_radius_in_the_bulk_A": 1.79, "repeat_in_coincidence_cells": 1, "found_by": "A search of 2,376 trials on interatomic potentials, ranked by the learned PET-MAD, varied the grains' slide, the boundary's number of atoms and its repeat, at the crystal's composition. r²SCAN relaxed the lowest candidates, and this is the lowest of those that ended soundly, or the simplest that ties with it."}, "in_the_perfect_crystal": [{"defect": "Au on a site", "searched": {"PET-MAD": {"starts": 5, "forms": 1}, "r²SCAN": {"forms": 1}}, "forms": [{"form": "A", "Au": {"neighbours_A": {"Cu": [2.59, 2.59, 2.6, 2.6, 2.6, 2.6, 2.6, 2.6, 2.6, 2.6, 2.6, 2.6]}, "next_atom_beyond_those_A": 3.58, "Voronoi_volume_A3": 12.4, "from_the_nearest_Cu_site_A": 0.0, "Bader_charge_e": -0.59}, "over_the_lowest_form_eV": {"r²SCAN": 0.0}}], "lowest_form_over_the_lowest_state_of_Au_here_eV": {"r²SCAN": 0.0, "PBEsol": 0.0, "RPBE": 0.0}}, {"defect": "Au in place of Cu, with one Cu vacancy", "searched": {"PET-MAD": {"starts": 20, "forms": 8, "paths": 19}, "r²SCAN": {"forms": 2, "paths": 2, "further_tops_looked_at": 3}}, "forms": [{"form": "A", "Au": {"neighbours_A": {"Cu": [2.55, 2.55, 2.55, 2.55, 2.59, 2.59, 2.63, 2.63, 2.63, 2.63, 2.67]}, "next_atom_beyond_those_A": 3.47, "Voronoi_volume_A3": 13.5, "from_the_nearest_Cu_site_A": 0.12, "Bader_charge_e": -0.55}, "emptiest_Cu_site_before_it_was_emptied": {"neighbours_A": {"Cu": [2.53, 2.53, 2.53, 2.53, 2.53, 2.53, 2.53, 2.53, 2.53, 2.53, 2.53, 2.53]}, "next_atom_beyond_those_A": 3.58, "Voronoi_volume_A3": 11.4}, "nearest_atom_to_that_site_now_A": 2.41, "Au_to_that_A": 2.41, "over_the_lowest_form_eV": {"r²SCAN": 0.0}}, {"form": "B", "Au": {"neighbours_A": {"Cu": [2.58, 2.59, 2.59, 2.59, 2.59, 2.59, 2.59, 2.59, 2.6, 2.6, 2.6, 2.6]}, "next_atom_beyond_those_A": 3.58, "Voronoi_volume_A3": 12.3, "from_the_nearest_Cu_site_A": 0.02, "Bader_charge_e": -0.6}, "emptiest_Cu_site_before_it_was_emptied": {"neighbours_A": {"Cu": [2.53, 2.53, 2.53, 2.53, 2.53, 2.53, 2.53, 2.53, 2.53, 2.53, 2.53, 2.53]}, "next_atom_beyond_those_A": 3.58, "Voronoi_volume_A3": 11.4}, "nearest_atom_to_that_site_now_A": 2.49, "Au_to_that_A": 3.56, "over_the_lowest_form_eV": {"r²SCAN": 0.16}}], "lowest_form_over_the_lowest_state_of_Au_here_eV": {"r²SCAN": 0.99, "PBEsol": 1.1, "RPBE": 0.87}, "main_hops": [{"hop": 1, "between_forms": ["A", "B"], "atoms_that_move_A": [["Cu", 2.47]], "Cu_at_the_top": {"neighbours_A": {"Cu": [2.33, 2.33, 2.37, 2.37, 2.65, 2.69, 2.83], "Au": [2.7]}, "next_atom_beyond_those_A": 3.25, "Voronoi_volume_A3": 14.5, "Bader_charge_e": 0.12}, "top_over_its_two_ends_eV": {"r²SCAN": [0.81, 0.65]}, "top_over_the_lowest_form_eV": {"r²SCAN": 0.81}}, {"hop": 2, "between_forms": ["A", "A"], "atoms_that_move_A": [["Au", 2.3]], "Au_at_the_top": {"neighbours_A": {"Cu": [2.44, 2.44, 2.45, 2.45, 2.75, 2.75, 2.76, 2.76]}, "next_atom_beyond_those_A": 3.31, "Voronoi_volume_A3": 15.3, "Bader_charge_e": -0.45}, "top_over_its_two_ends_eV": {"r²SCAN": [0.81, 0.81]}, "top_over_the_lowest_form_eV": {"r²SCAN": 0.81}}], "lowest_route_in_any_direction": {"hops_in_a_repeat": 7, "repeat_A": 2.53, "highest_hop": 2, "migration_barrier_eV": {"r²SCAN": 0.81, "PBEsol": 0.83, "RPBE": 0.7}}}, {"defect": "Au as an interstitial, or on a site beside an interstitial Cu atom", "not_calculated": "The learned potential put this defect's forms, and any routes that it found, over 1 eV above another's."}], "at_the_boundary": [{"defect": "Au on a site", "searched": {"PET-MAD": {"starts": 21, "forms": 5}, "r²SCAN": {"forms": 2}}, "forms": [{"form": "A", "Au": {"height_A": 0.0, "neighbours_A": {"Cu": [2.6, 2.6, 2.62, 2.62, 2.62, 2.62, 2.63, 2.63, 2.65, 2.66, 2.66, 2.66]}, "next_atom_beyond_those_A": 3.59, "Voronoi_volume_A3": 13.1, "from_the_nearest_Cu_site_A": 0.04, "Bader_charge_e": -0.56}, "over_the_lowest_form_eV": {"r²SCAN": 0.0}}], "lowest_form_over_the_lowest_state_of_Au_here_eV": {"r²SCAN": 0.0, "PBEsol": 0.0, "RPBE": 0.0}}, {"defect": "Au in place of Cu, with one Cu vacancy", "searched": {"PET-MAD": {"starts": 142, "forms": 114, "paths": 228}, "r²SCAN": {"forms": 12, "paths": 12, "further_tops_looked_at": 7}}, "forms": [{"form": "A", "Au": {"height_A": 0.78, "neighbours_A": {"Cu": [2.54, 2.59, 2.59, 2.62, 2.62, 2.67, 2.67, 2.71, 2.83, 2.83]}, "next_atom_beyond_those_A": 3.15, "Voronoi_volume_A3": 15.2, "from_the_nearest_Cu_site_A": 0.42, "Bader_charge_e": -0.46}, "emptiest_Cu_site_before_it_was_emptied": {"height_A": 1.19, "neighbours_A": {"Cu": [2.39, 2.49, 2.51, 2.51, 2.51, 2.51, 2.53, 2.53, 2.57, 2.59, 2.59]}, "next_atom_beyond_those_A": 3.48, "Voronoi_volume_A3": 11.8}, "nearest_atom_to_that_site_now_A": 1.98, "Au_to_that_A": 1.98, "over_the_lowest_form_eV": {"r²SCAN": 0.0}}, {"form": "B", "Au": {"height_A": 0.04, "neighbours_A": {"Cu": [2.57, 2.59, 2.6, 2.61, 2.61, 2.62, 2.63, 2.64, 2.64, 2.65, 2.66]}, "next_atom_beyond_those_A": 3.58, "Voronoi_volume_A3": 13.7, "from_the_nearest_Cu_site_A": 0.07, "Bader_charge_e": -0.56}, "emptiest_Cu_site_before_it_was_emptied": {"height_A": 1.19, "neighbours_A": {"Cu": [2.39, 2.49, 2.51, 2.51, 2.51, 2.51, 2.53, 2.53, 2.57, 2.59, 2.59]}, "next_atom_beyond_those_A": 3.48, "Voronoi_volume_A3": 11.8}, "nearest_atom_to_that_site_now_A": 2.27, "Au_to_that_A": 2.54, "over_the_lowest_form_eV": {"r²SCAN": 0.08}}, {"form": "C", "Au": {"height_A": 1.14, "neighbours_A": {"Cu": [2.46, 2.52, 2.54, 2.58, 2.6, 2.62, 2.66, 2.67, 2.73, 2.74]}, "next_atom_beyond_those_A": 3.13, "Voronoi_volume_A3": 14.2, "from_the_nearest_Cu_site_A": 0.25, "Bader_charge_e": -0.53}, "emptiest_Cu_site_before_it_was_emptied": {"height_A": 1.19, "neighbours_A": {"Cu": [2.39, 2.49, 2.51, 2.51, 2.51, 2.51, 2.53, 2.53, 2.57, 2.59, 2.59]}, "next_atom_beyond_those_A": 3.48, "Voronoi_volume_A3": 11.8}, "nearest_atom_to_that_site_now_A": 2.21, "Au_to_that_A": 2.29, "over_the_lowest_form_eV": {"r²SCAN": 0.19}}, {"form": "D", "Au": {"height_A": 1.14, "neighbours_A": {"Cu": [2.46, 2.57, 2.58, 2.58, 2.59, 2.6, 2.61, 2.62, 2.62, 2.65, 2.65]}, "next_atom_beyond_those_A": 3.46, "Voronoi_volume_A3": 12.9, "from_the_nearest_Cu_site_A": 0.07, "Bader_charge_e": -0.58}, "emptiest_Cu_site_before_it_was_emptied": {"height_A": 1.19, "neighbours_A": {"Cu": [2.39, 2.49, 2.51, 2.51, 2.51, 2.51, 2.53, 2.53, 2.57, 2.59, 2.59]}, "next_atom_beyond_those_A": 3.48, "Voronoi_volume_A3": 11.8}, "nearest_atom_to_that_site_now_A": 2.2, "Au_to_that_A": 3.41, "over_the_lowest_form_eV": {"r²SCAN": 0.31}}, {"form": "E", "Au": {"height_A": 1.14, "neighbours_A": {"Cu": [2.47, 2.58, 2.59, 2.59, 2.6, 2.6, 2.6, 2.6, 2.63, 2.65, 2.66]}, "next_atom_beyond_those_A": 3.44, "Voronoi_volume_A3": 12.9, "from_the_nearest_Cu_site_A": 0.05, "Bader_charge_e": -0.56}, "emptiest_Cu_site_before_it_was_emptied": {"height_A": 1.19, "neighbours_A": {"Cu": [2.39, 2.49, 2.51, 2.51, 2.51, 2.51, 2.53, 2.53, 2.57, 2.59, 2.59]}, "next_atom_beyond_those_A": 3.48, "Voronoi_volume_A3": 11.8}, "nearest_atom_to_that_site_now_A": 2.2, "Au_to_that_A": 4.96, "over_the_lowest_form_eV": {"r²SCAN": 0.34}}, {"form": "F", "Au": {"height_A": 1.08, "neighbours_A": {"Cu": [2.45, 2.55, 2.56, 2.58, 2.6, 2.64, 2.65, 2.65, 2.67, 2.69]}, "next_atom_beyond_those_A": 3.15, "Voronoi_volume_A3": 14.2, "from_the_nearest_Cu_site_A": 0.21, "Bader_charge_e": -0.53}, "emptiest_Cu_site_before_it_was_emptied": {"height_A": 0.0, "neighbours_A": {"Cu": [2.53, 2.53, 2.57, 2.57, 2.57, 2.57, 2.57, 2.57, 2.59, 2.59, 2.59, 2.59]}, "next_atom_beyond_those_A": 3.6, "Voronoi_volume_A3": 12.1}, "nearest_atom_to_that_site_now_A": 2.4, "Au_to_that_A": 2.4, "over_the_lowest_form_eV": {"r²SCAN": 0.44}}, {"form": "G", "Au": {"height_A": 1.1, "neighbours_A": {"Cu": [2.45, 2.55, 2.55, 2.59, 2.6, 2.64, 2.64, 2.65, 2.68, 2.7]}, "next_atom_beyond_those_A": 3.38, "Voronoi_volume_A3": 14.5, "from_the_nearest_Cu_site_A": 0.15, "Bader_charge_e": -0.51}, "emptiest_Cu_site_before_it_was_emptied": {"height_A": 0.0, "neighbours_A": {"Cu": [2.53, 2.53, 2.57, 2.57, 2.57, 2.57, 2.57, 2.57, 2.59, 2.59, 2.59, 2.59]}, "next_atom_beyond_those_A": 3.6, "Voronoi_volume_A3": 12.1}, "nearest_atom_to_that_site_now_A": 2.42, "Au_to_that_A": 2.42, "over_the_lowest_form_eV": {"r²SCAN": 0.47}}], "lowest_form_over_the_lowest_state_of_Au_here_eV": {"r²SCAN": 0.81, "PBEsol": 0.91, "RPBE": 0.71}, "main_hops": [{"hop": 1, "between_forms": ["C", "C"], "atoms_that_move_A": [["Au", 2.05]], "Au_at_the_top": {"height_A": 1.01, "neighbours_A": {"Cu": [2.46, 2.49, 2.49, 2.54, 2.55, 2.74, 2.75, 2.8, 2.81]}, "next_atom_beyond_those_A": 3.36, "Voronoi_volume_A3": 15.1, "Bader_charge_e": -0.49}, "top_over_its_two_ends_eV": {"r²SCAN": [0.18, 0.18]}, "top_over_the_lowest_form_eV": {"r²SCAN": 0.36}}, {"hop": 2, "between_forms": ["A", "D"], "atoms_that_move_A": [["Cu", 2.42]], "Cu_at_the_top": {"height_A": 1.16, "neighbours_A": {"Cu": [2.33, 2.35, 2.43, 2.58, 2.68, 2.76, 2.85], "Au": [2.47]}, "next_atom_beyond_those_A": 2.98, "Voronoi_volume_A3": 14.2, "Bader_charge_e": 0.11}, "top_over_its_two_ends_eV": {"r²SCAN": [0.52, 0.21]}, "top_over_the_lowest_form_eV": {"r²SCAN": 0.52}}, {"hop": 3, "between_forms": ["D", "C"], "atoms_that_move_A": [["Cu", 2.02]], "Cu_at_the_top": {"height_A": 0.07, "neighbours_A": {"Cu": [2.37, 2.44, 2.55, 2.6, 2.65, 2.95, 2.96], "Au": [2.74]}, "next_atom_beyond_those_A": 3.04, "Voronoi_volume_A3": 15.4, "Bader_charge_e": 0.16}, "top_over_its_two_ends_eV": {"r²SCAN": [0.21, 0.33]}, "top_over_the_lowest_form_eV": {"r²SCAN": 0.52}}, {"hop": 4, "between_forms": ["B", "F"], "atoms_that_move_A": [["Au", 2.35]], "Au_at_the_top": {"height_A": 0.65, "neighbours_A": {"Cu": [2.44, 2.45, 2.48, 2.57, 2.6, 2.66, 2.7]}, "next_atom_beyond_those_A": 3.08, "Voronoi_volume_A3": 15.6, "Bader_charge_e": -0.47}, "top_over_its_two_ends_eV": {"r²SCAN": [0.88, 0.52]}, "top_over_the_lowest_form_eV": {"r²SCAN": 0.96}}, {"hop": 5, "between_forms": ["C", "one that isn't listed"], "atoms_that_move_A": [["Cu", 2.54]], "Cu_at_the_top": {"height_A": 0.68, "neighbours_A": {"Cu": [2.34, 2.35, 2.36, 2.5, 2.52, 2.59, 2.64]}, "next_atom_beyond_those_A": 3.07, "Voronoi_volume_A3": 14.5, "Bader_charge_e": 0.08}, "top_over_the_lowest_form_eV": {"r²SCAN": 0.97}}, {"hop": 6, "between_forms": ["E", "one that isn't listed"], "atoms_that_move_A": [["Cu", 2.38]], "Cu_at_the_top": {"height_A": 1.63, "neighbours_A": {"Cu": [2.34, 2.36, 2.36, 2.36, 2.65, 2.7, 2.74, 2.78, 2.78]}, "next_atom_beyond_those_A": 3.25, "Voronoi_volume_A3": 14.1, "Bader_charge_e": 0.06}, "top_over_the_lowest_form_eV": {"r²SCAN": 0.97}}, {"hop": 7, "between_forms": ["E", "G"], "atoms_that_move_A": [["Cu", 2.48]], "Cu_at_the_top": {"height_A": 0.69, "neighbours_A": {"Cu": [2.34, 2.35, 2.36, 2.5, 2.52, 2.61, 2.62]}, "next_atom_beyond_those_A": 3.12, "Voronoi_volume_A3": 14.7, "Bader_charge_e": 0.06}, "top_over_its_two_ends_eV": {"r²SCAN": [0.67, 0.54]}, "top_over_the_lowest_form_eV": {"r²SCAN": 1.01}}], "lowest_route_along_[1-10]": {"hops_in_a_repeat": 5, "repeat_A": {"[1-10]": 2.53, "[33-2]": 0.0}, "highest_hop": 3, "migration_barrier_eV": {"r²SCAN": 0.52, "PBEsol": 0.52, "RPBE": 0.43}}, "lowest_route_along_[33-2]": {"hops_in_a_repeat": 12, "repeat_A": {"[1-10]": 1.27, "[33-2]": 4.19}, "highest_hop": 7, "migration_barrier_eV": {"r²SCAN": 1.01, "PBEsol": 1.04, "RPBE": 0.86}}}, {"defect": "Au as an interstitial, or on a site beside an interstitial Cu atom", "not_calculated": "The learned potential put this defect's forms, and any routes that it found, over 1 eV above another's."}], "result": {"in the perfect crystal": {"carried_in_r²SCAN_by": "Au in place of Cu, with one Cu vacancy", "activation_energy_eV": {"r²SCAN": 1.8, "PBEsol": 1.93, "RPBE": 1.57}}, "along [1-10]": {"carried_in_r²SCAN_by": "Au in place of Cu, with one Cu vacancy", "activation_energy_eV": {"r²SCAN": 1.33, "PBEsol": 1.43, "RPBE": 1.14}}, "along [33-2]": {"carried_in_r²SCAN_by": "Au in place of Cu, with one Cu vacancy", "activation_energy_eV": {"r²SCAN": 1.82, "PBEsol": 1.95, "RPBE": 1.57}}, "segregation_energy_eV_negative_if_bound": {"r²SCAN": -0.26, "PBEsol": -0.25, "RPBE": -0.2}, "easiest_top_over_the_lowest_state_in_the_perfect_crystal_eV": {"r²SCAN": 1.07, "PBEsol": 1.17, "RPBE": 0.93}, "easiest_direction_less_the_perfect_crystal_eV": {"r²SCAN": -0.46, "PBEsol": -0.5, "RPBE": -0.43}, "agreement": "The methods agree on the sign. In r²SCAN, PBEsol and RPBE the activation energy is lower along the boundary. They span 0.07 eV, or 14% of the largest.", "with_the_segregation_energy_counted": {"about": "That difference plus the segregation energy is the change in the activation energy of the flux of Au, while it's dilute and in equilibrium with the perfect crystal. A strongly bound one soon fills its sites, and then gains less.", "easiest_direction_less_the_perfect_crystal_eV": {"r²SCAN": -0.72, "PBEsol": -0.76, "RPBE": -0.63}, "agreement": "The methods agree on the sign. In r²SCAN, PBEsol and RPBE that flux has a lower activation energy along the boundary. They span 0.13 eV, or 17% of the largest."}, "log10_rates": {"about": "The common logarithm of (kT/h) exp(−E/kT), per second, with that activation energy as E. The prefactor is assumed, and entropies and correlation are left out, so it may be off by a few powers of ten.", "at_100_C": {"easiest direction": {"r²SCAN": -5.1, "PBEsol": -6.4, "RPBE": -2.5, "spread": 3.9}, "perfect crystal": {"r²SCAN": -11.4, "PBEsol": -13.2, "RPBE": -8.3, "spread": 4.9}}, "at_400_C": {"easiest direction": {"r²SCAN": 3.2, "PBEsol": 2.4, "RPBE": 4.6, "spread": 2.2}, "perfect crystal": {"r²SCAN": -0.3, "PBEsol": -1.3, "RPBE": 1.4, "spread": 2.7}}}}, "structures": {"of": "Au in place of Cu, with one Cu vacancy, at the boundary, relaxed in r²SCAN", "cell_A": [[5.0567, -8.3857, 0.0], [5.0567, 8.3857, 0.0], [0.0, 0.0, 24.0057]], "boundary_at_z_A": 12.0, "symbols": "Cu Cu Cu Cu Cu Cu Cu Cu Cu Cu Cu Cu Cu Cu Cu Cu Cu Cu Cu Cu Cu Cu Cu Cu Cu Cu Cu Cu Cu Cu Cu Cu Cu Cu Cu Cu Cu Cu Cu Cu Cu Cu Cu Cu Cu Cu Cu Cu Cu Cu Cu Cu Cu Cu Cu Cu Cu Cu Cu Cu Cu Cu Cu Cu Cu Cu Cu Cu Cu Cu Cu Cu Cu Cu Cu Cu Cu Cu Cu Cu Cu Cu Cu Cu Cu Cu Cu Cu Cu Cu Cu Cu Cu Cu Cu Cu Cu Cu Cu Cu Cu Cu Cu Cu Cu Cu Cu Cu Cu Cu Cu Cu Cu Cu Cu Cu Cu Cu Cu Cu Cu Cu Cu Cu Cu Cu Cu Cu Cu Cu Cu Cu Cu Cu Cu Cu Cu Cu Cu Cu Cu Cu Cu Cu Cu Cu Cu Cu Cu Cu Cu Cu Cu Cu Cu Cu Cu Cu Cu Cu Cu Cu Cu Cu Cu Cu Cu Cu Cu Cu Cu Cu Cu Cu Au", "lowest_form_A": [[3.16, 2.12, 0.0], [1.9, 0.2, 1.2], [1.9, 0.2, 22.81], [5.69, 2.12, 0.0], [4.42, 0.2, 1.2], [4.42, 0.2, 22.81], [6.95, 6.31, 0.0], [5.69, 4.39, 1.2], [5.69, 4.39, 22.81], [6.95, -2.08, 0.0], [5.69, -4.0, 1.2], [5.69, -4.0, 22.81], [8.22, 2.12, 0.0], [6.95, 0.2, 1.2], [6.95, 0.2, 22.81], [9.48, 6.31, 0.0], [8.22, 4.39, 1.2], [8.22, 4.39, 22.81], [9.48, -2.08, 0.0], [8.22, -4.0, 1.2], [8.22, -4.0, 22.81], [10.75, 2.12, 0.0], [9.48, 0.2, 1.2], [9.48, 0.2, 22.81], [1.9, 2.47, 2.21], [0.64, 0.57, 3.33], [3.16, 2.85, 4.38], [1.9, 0.96, 5.48], [1.91, 3.24, 6.56], [0.65, 1.34, 7.64], [3.17, 3.62, 8.72], [1.92, 1.71, 9.83], [0.61, 1.95, 12.03], [1.92, 1.74, 14.18], [3.16, 3.62, 15.3], [0.65, 1.33, 16.36], [1.91, 3.23, 17.46], [1.9, 0.94, 18.52], [3.16, 2.85, 19.63], [0.64, 0.57, 20.68], [1.9, 2.47, 21.8], [4.42, 2.47, 2.21], [3.16, 0.57, 3.33], [5.69, 2.85, 4.38], [4.43, 0.95, 5.48], [4.43, 3.24, 6.54], [3.17, 1.34, 7.64], [5.71, 3.61, 8.66], [4.45, 1.71, 9.79], [4.51, 3.98, 10.81], [3.24, 1.95, 12.03], [4.38, 3.97, 13.19], [4.44, 1.71, 14.22], [5.69, 3.61, 15.31], [3.17, 1.33, 16.36], [4.43, 3.23, 17.47], [4.43, 0.94, 18.53], [5.7, 2.85, 19.62], [3.16, 0.57, 20.68], [4.43, 2.47, 21.8], [5.69, 6.66, 2.2], [4.43, 4.76, 3.33], [6.96, 7.04, 4.38], [5.69, 5.14, 5.48], [5.7, 7.43, 6.53], [4.43, 5.53, 7.64], [6.97, 7.81, 8.67], [5.71, 5.9, 9.79], [5.71, 8.15, 10.81], [4.44, 6.25, 12.01], [5.72, 8.15, 13.21], [5.7, 5.88, 14.2], [6.97, 7.79, 15.33], [4.43, 5.51, 16.37], [5.7, 7.42, 17.47], [5.7, 5.14, 18.52], [6.96, 7.04, 19.63], [4.43, 4.76, 20.68], [5.69, 6.66, 21.8], [5.69, -1.72, 2.2], [4.43, -3.62, 3.33], [6.96, -1.34, 4.37], [5.7, -3.24, 5.47], [5.7, -0.96, 6.53], [4.45, -2.86, 7.64], [6.97, -0.57, 8.68], [5.7, -2.46, 9.82], [5.7, -0.18, 10.81], [4.45, -2.13, 12.01], [5.69, -0.18, 13.22], [5.72, -2.5, 14.2], [6.97, -0.59, 15.33], [4.45, -2.87, 16.37], [5.7, -0.97, 17.48], [5.7, -3.25, 18.53], [6.96, -1.35, 19.63], [4.43, -3.63, 20.68], [5.69, -1.72, 21.8], [6.95, 2.47, 2.21], [5.69, 0.57, 3.33], [8.23, 2.85, 4.38], [6.96, 0.95, 5.47], [6.96, 3.24, 6.52], [5.7, 1.33, 7.63], [8.24, 3.61, 8.66], [6.97, 1.72, 9.8], [6.98, 3.99, 10.8], [5.72, 2.07, 12.02], [6.97, 3.98, 13.19], [6.97, 1.71, 14.22], [8.24, 3.61, 15.31], [5.7, 1.32, 16.38], [6.96, 3.23, 17.46], [6.96, 0.94, 18.53], [8.22, 2.85, 19.62], [5.69, 0.57, 20.68], [6.95, 2.47, 21.8], [8.22, 6.66, 2.2], [6.96, 4.76, 3.33], [9.49, 7.05, 4.38], [8.23, 5.14, 5.48], [8.23, 7.43, 6.53], [6.97, 5.53, 7.62], [9.5, 7.81, 8.68], [8.24, 5.9, 9.79], [8.24, 8.15, 10.81], [6.98, 6.24, 12.0], [8.23, 8.15, 13.21], [8.25, 5.88, 14.2], [9.5, 7.79, 15.34], [6.97, 5.51, 16.36], [8.23, 7.42, 17.47], [8.23, 5.14, 18.52], [9.49, 7.04, 19.63], [6.96, 4.76, 20.67], [8.22, 6.66, 21.8], [8.22, -1.72, 2.2], [6.96, -3.62, 3.33], [9.49, -1.34, 4.38], [8.22, -3.24, 5.47], [8.23, -0.96, 6.53], [6.97, -2.85, 7.64], [9.5, -0.58, 8.68], [8.24, -2.47, 9.82], [8.25, -0.18, 10.81], [6.98, -1.96, 12.05], [8.26, -0.19, 13.22], [8.22, -2.5, 14.19], [9.5, -0.59, 15.34], [6.97, -2.87, 16.37], [8.23, -0.97, 17.48], [8.22, -3.25, 18.53], [9.49, -1.35, 19.63], [6.96, -3.63, 20.68], [8.22, -1.72, 21.8], [9.48, 2.47, 2.2], [8.22, 0.57, 3.33], [10.76, 2.85, 4.38], [9.49, 0.95, 5.48], [9.5, 3.24, 6.54], [8.23, 1.33, 7.63], [10.77, 3.62, 8.72], [9.5, 1.71, 9.8], [9.44, 3.98, 10.81], [8.23, 2.08, 12.02], [9.57, 3.97, 13.19], [9.51, 1.71, 14.22], [10.78, 3.62, 15.3], [8.23, 1.32, 16.38], [9.49, 3.22, 17.46], [9.49, 0.94, 18.53], [10.75, 2.85, 19.62], [8.22, 0.57, 20.68], [9.48, 2.47, 21.8], [1.92, 4.03, 11.22]], "top_of_the_easiest_route_A": [[3.16, 2.12, 0.0], [1.9, 0.2, 1.2], [1.9, 0.2, 22.81], [5.69, 2.12, 0.0], [4.42, 0.2, 1.2], [4.42, 0.2, 22.81], [6.95, 6.31, 0.0], [5.69, 4.39, 1.2], [5.69, 4.39, 22.81], [6.95, -2.08, 0.0], [5.69, -4.0, 1.2], [5.69, -4.0, 22.81], [8.22, 2.12, 0.0], [6.95, 0.2, 1.2], [6.95, 0.2, 22.81], [9.48, 6.31, 0.0], [8.22, 4.39, 1.2], [8.22, 4.39, 22.81], [9.48, -2.08, 0.0], [8.22, -4.0, 1.2], [8.22, -4.0, 22.81], [10.75, 2.12, 0.0], [9.48, 0.2, 1.2], [9.48, 0.2, 22.81], [1.9, 2.47, 2.2], [0.64, 0.57, 3.32], [3.17, 2.86, 4.37], [1.91, 0.96, 5.46], [1.91, 3.24, 6.52], [0.65, 1.33, 7.62], [3.23, 3.62, 8.61], [1.94, 1.66, 9.76], [0.66, 2.04, 12.03], [1.97, 3.96, 13.31], [1.94, 1.69, 14.24], [3.21, 3.61, 15.34], [0.65, 1.31, 16.39], [1.91, 3.22, 17.48], [1.91, 0.94, 18.54], [3.17, 2.85, 19.63], [0.64, 0.56, 20.68], [1.9, 2.47, 21.8], [4.43, 2.47, 2.2], [3.17, 0.57, 3.32], [5.7, 2.86, 4.37], [4.44, 0.96, 5.47], [4.45, 3.25, 6.52], [3.19, 1.34, 7.63], [5.7, 3.64, 8.7], [4.45, 1.79, 9.86], [4.6, 4.09, 11.93], [3.21, 1.95, 12.05], [4.46, 1.76, 14.18], [5.69, 3.62, 15.31], [3.18, 1.32, 16.38], [4.44, 3.23, 17.48], [4.44, 0.94, 18.53], [5.7, 2.85, 19.63], [3.17, 0.56, 20.68], [4.43, 2.47, 21.8], [5.69, 6.67, 2.2], [4.43, 4.77, 3.32], [6.96, 7.05, 4.37], [5.7, 5.15, 5.46], [5.71, 7.44, 6.52], [4.46, 5.55, 7.63], [6.97, 7.79, 8.67], [5.68, 5.87, 9.85], [5.73, 8.19, 10.8], [4.43, 6.46, 12.01], [5.73, 8.19, 13.22], [5.67, 5.86, 14.16], [6.97, 7.78, 15.34], [4.44, 5.52, 16.37], [5.7, 7.42, 17.48], [5.7, 5.14, 18.54], [6.96, 7.04, 19.64], [4.43, 4.76, 20.68], [5.69, 6.66, 21.8], [5.69, -1.72, 2.2], [4.43, -3.62, 3.33], [6.96, -1.34, 4.38], [5.7, -3.23, 5.48], [5.7, -0.95, 6.54], [4.44, -2.85, 7.63], [6.97, -0.56, 8.67], [5.7, -2.45, 9.79], [5.7, -0.2, 10.8], [4.44, -2.13, 12.01], [5.69, -0.21, 13.22], [5.71, -2.49, 14.21], [6.97, -0.59, 15.34], [4.44, -2.87, 16.37], [5.7, -0.97, 17.47], [5.7, -3.25, 18.52], [6.96, -1.35, 19.63], [4.43, -3.63, 20.67], [5.69, -1.72, 21.8], [6.96, 2.47, 2.2], [5.7, 0.57, 3.33], [8.22, 2.86, 4.37], [6.96, 0.96, 5.48], [6.97, 3.24, 6.53], [5.7, 1.36, 7.65], [8.23, 3.62, 8.68], [6.97, 1.73, 9.79], [6.94, 3.96, 10.82], [5.78, 1.97, 12.02], [6.92, 3.96, 13.19], [6.97, 1.71, 14.23], [8.23, 3.61, 15.33], [5.7, 1.33, 16.37], [6.96, 3.22, 17.47], [6.96, 0.94, 18.53], [8.22, 2.85, 19.63], [5.69, 0.56, 20.68], [6.96, 2.47, 21.8], [8.22, 6.66, 2.2], [6.96, 4.77, 3.32], [9.49, 7.05, 4.38], [8.23, 5.15, 5.48], [8.23, 7.43, 6.53], [6.96, 5.53, 7.64], [9.49, 7.83, 8.68], [8.22, 5.89, 9.81], [8.24, 8.16, 10.81], [6.95, 6.23, 12.01], [8.24, 8.15, 13.22], [8.22, 5.88, 14.2], [9.5, 7.8, 15.34], [6.96, 5.51, 16.37], [8.23, 7.42, 17.48], [8.22, 5.14, 18.53], [9.49, 7.04, 19.63], [6.96, 4.76, 20.68], [8.22, 6.66, 21.8], [8.22, -1.72, 2.2], [6.96, -3.62, 3.33], [9.49, -1.34, 4.37], [8.23, -3.23, 5.47], [8.23, -0.95, 6.53], [6.98, -2.85, 7.63], [9.51, -0.56, 8.68], [8.29, -2.41, 9.79], [8.22, -0.14, 10.81], [6.98, -2.06, 12.04], [8.22, -0.16, 13.22], [8.26, -2.5, 14.18], [9.5, -0.6, 15.32], [6.98, -2.87, 16.36], [8.23, -0.97, 17.48], [8.23, -3.25, 18.53], [9.49, -1.35, 19.64], [6.96, -3.63, 20.68], [8.22, -1.72, 21.8], [9.48, 2.47, 2.2], [8.22, 0.57, 3.33], [10.75, 2.86, 4.37], [9.49, 0.96, 5.47], [9.49, 3.24, 6.53], [8.24, 1.34, 7.63], [10.76, 3.62, 8.65], [9.51, 1.72, 9.8], [9.49, 3.99, 10.81], [8.27, 2.09, 12.01], [9.51, 3.98, 13.21], [9.51, 1.71, 14.22], [10.77, 3.6, 15.35], [8.24, 1.32, 16.38], [9.49, 3.22, 17.48], [9.49, 0.94, 18.54], [10.75, 2.84, 19.63], [8.22, 0.56, 20.68], [9.48, 2.47, 21.8], [2.08, 3.99, 10.85]]}, "run_times": ["search for forms and paths on the learned potential PET-MAD, 13 runs (107 to 176 atoms): 2 to 2,734 s each on 8 vCPUs (AMD EPYC, Intel Xeon).", "search for forms and paths on the learned potential PET-MAD, 2 runs (175 to 177 atoms): 1,607 to 4,184 s each on 16 vCPUs (AMD EPYC).", "force constants on the learned potential PET-MAD, from which DFT's optimiser starts, 14 runs (175 to 176 atoms): 42 to 178 s each on 8 vCPUs (AMD EPYC, Intel Xeon).", "r²SCAN relaxations of forms, paths and saddles in the DFT code, 15 runs (175 to 176 atoms): 10 to 133 s each on one H100.", "r²SCAN single point, with a search for lower electronic states, in the DFT code, 15 runs (175 to 176 atoms): 56 to 69 s each on one H100.", "PBEsol stresses of the perfect crystal, for its lattice, in the DFT code (1 atoms): 4 s on 16 vCPUs (AMD EPYC).", "PBEsol single point, with a search for lower electronic states, in the DFT code, 6 runs (175 to 176 atoms): 25 to 32 s each on one H100.", "RPBE stresses of the perfect crystal, for its lattice, in the DFT code (1 atoms): 5 s on 16 vCPUs (AMD EPYC).", "RPBE single point, with a search for lower electronic states, in the DFT code, 6 runs (175 to 176 atoms): 27 to 32 s each on one H100.", "r²SCAN single point, with a search for lower electronic states, in the DFT code, 2 runs (108 to 176 atoms): 371 to 789 s each on 16 vCPUs (AMD EPYC).", "PBEsol single point, with a search for lower electronic states, in the DFT code (176 atoms): 521 s on 16 vCPUs (AMD EPYC).", "RPBE single point, with a search for lower electronic states, in the DFT code (176 atoms): 469 s on 16 vCPUs (AMD EPYC).", "r²SCAN relaxations of forms, paths and saddles in the DFT code, 6 runs (107 to 108 atoms): 161 to 546 s each on 8 vCPUs (AMD EPYC, Intel Xeon).", "r²SCAN single point, with a search for lower electronic states, in the DFT code, 5 runs (107 to 108 atoms): 34 to 42 s each on one H200.", "PBEsol single point, with a search for lower electronic states, in the DFT code, 5 runs (107 to 108 atoms): 311 to 599 s each on 8 vCPUs (AMD EPYC, Intel Xeon).", "RPBE single point, with a search for lower electronic states, in the DFT code, 5 runs (107 to 108 atoms): 339 to 567 s each on 8 vCPUs (AMD EPYC)."]}